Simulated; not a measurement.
{"property": "cleavage with guests", "host": "CoSi2", "host_structure": "fluorite-type", "plane": "(1 1 1)", "guest": "H between sites", "coverage": "2.05 per nm², which is 1 in 4 of the plane's own cells", "series": ["The cleavage of fluorite-type CoSi2 on (1 1 1), with guests between sites, 1 in 4 cells", "The cleavage of fluorite-type CoSi2 on (1 1 1), with H between sites"], "definition": "The guests lie in an ordered sheet at the cut. The work of separation is the energy to part the crystal at a cut, per unit area, and so is the sum of the two new faces' energies. The rigid one moves the two sides apart with no atom relaxed, and the traction is its slope with the opening. The relaxed work's change for each guest is the guest's energy on the new face less that in the crystal, which is the segregation energy in Rice and Wang's theory of embrittlement. A negative one weakens the crystal. The number of guests is fixed, as in a fast fracture, and every cell is neutral. The relaxed work takes them from their lowest form in the crystal to their lowest on a face, and the rigid one parts the crystal as it has relaxed around them. The rigid values are those of one cut. The cut one layer further along, or one that leaves the guests on the other half, can be weaker. Other defects of the same atoms in the crystal, such as a guest on a host atom's site, with that atom pushed out, weren't searched, and may be lower. The z axis is the plane's normal, so a slab's upper face is (1 1 1).", "method": "r²SCAN in VASP 6.6.1 (a patched build), on 48 sites that are 12.3 Å thick, in a cell of 7.51 × 7.51 Å at 60°, with about 12.5 Å of vacuum once they're apart. The learned potential PET-MAD ranked the plane's cuts, of which r²SCAN's lowest was taken, and searched the clean faces for a reconstruction in this cell. It then relaxed the guest from a grid over the faces and from just under them, and from the crystal's empty spheres near the cut, in 144 relaxations. r²SCAN relaxed the lowest forms, and every value and structure here is DFT's. In the crystal the plane's lattice and the cell's lean were held, and its height relaxed on the coarser mesh, so the traction at no opening isn't quite zero. The guest was given no moment of its own in its relaxations. In the guest's relaxations, the host's own atoms were given moments only on a face whose clean form has some. Proposed forms in which a layer peels off were left out, since in a metastable crystal they begin another phase. So were clean faces on which the search's heat or hard shakes had put an atom on another element's site, or sunk one metal below another, which takes diffusion. The slab's middle, with 16 of its atoms, was held as in the crystal. The rest was relaxed on 12 k-points, and the energy is on 36 k-points, with Methfessel–Paxton smearing of 0.2 eV and, where its faces differ, a dipole correction. A relaxation had that only if the slab has a gap and its two vacuum levels differ by over 1 eV. The closed cell has the same points in the plane, and its cut was opened by lengthening its third vector, with fewer points along that as it opens, which can move the curve's tail by up to 3% of the work. All values are from plane waves to 600 eV and the PAW datasets Co_sv_GW, Si and H_GW. Stresses were corrected for the basis's Pulay stress. Moments, parallel on each face, were tried on any d elements among the atoms that lose bonds. A magnetic state is given if it's over 4 meV lower, so where moments are just setting in, a traction can be too high by a few per cent of the peak. PBEsol, RPBE and r²SCAN+rVV10 repeated the key energies, and the traction at r²SCAN's peak, as single points on its structures, strained to their own lattices, but for r²SCAN+rVV10, which is on r²SCAN's. The other functionals had the starting moments of r²SCAN's magnetic states, and tried no others. Bader's charges are from critic2. Neighbours are listed out to 2.81 Å, or to 1.22 times the nearest one's distance if that is more, and gaps are those on the k-mesh. There is no spin–orbit coupling, zero-point motion or temperature.", "known_errors": "Values of this sort haven't been checked against measurements. In a few tests, a finer k-mesh, a thicker slab or single points in a second code, our DFT code, moved a guest's change in the relaxed work by about 0.01 eV, or under 1% of its cell's work. A harder search of 9 random cases moved none by over 0.01 eV. Those forms are included, but a face, or a guest on a site, may have a lower one too. The changes in the rigid work and the traction depend far more on the guest's form, and on how it lies to the cut: with N in AlN, two equally low forms give the first as 0.0 and −1.0 eV. ", "change_in_the_relaxed_work_eV_per_guest": {"r2SCAN": -1.38, "PBEsol": -1.2, "RPBE": -1.22, "r2SCAN+rVV10": -1.36}, "agreement_on_that_change": "The methods agree on the sign. They span 0.18 eV, or 14% of their mean size.", "change_in_the_relaxed_work_percent": {"r2SCAN": -13.5, "PBEsol": -11.5, "RPBE": -14.8, "r2SCAN+rVV10": -11.6}, "change_in_the_rigid_work_eV_per_guest": {"r2SCAN": -0.73, "PBEsol": -0.65, "RPBE": -0.65, "r2SCAN+rVV10": -0.71}, "change_in_the_peak_traction_percent": {"r2SCAN": -6.1, "PBEsol": -5.5, "RPBE": -5.4, "r2SCAN+rVV10": -6.4}, "agreement_on_the_traction's_change": "The methods agree on the sign. They span 1 percentage points, or 17% of their mean size.", "relaxed_work_of_separation_J_per_m2": {"with_guests": {"r2SCAN": 2.91, "PBEsol": 3.03, "RPBE": 2.24, "r2SCAN+rVV10": 3.4}, "clean": {"r2SCAN": 3.36, "PBEsol": 3.42, "RPBE": 2.63, "r2SCAN+rVV10": 3.84}}, "peak_traction_GPa": {"with_guests": {"r2SCAN": 28.9, "PBEsol": 27.5, "RPBE": 23.8, "r2SCAN+rVV10": 29.8}, "clean": {"r2SCAN": 30.7, "PBEsol": 29.2, "RPBE": 25.2, "r2SCAN+rVV10": 31.8}}, "cut": {"bonds_broken_in_the_cell": "8 Co–Si of 2.30 Å, 12 Si–Si of 2.66 Å", "outermost_atoms": "4 Si on both faces", "gap_between_its_atomic_planes_ang": 1.53}, "perfect_crystal_r2SCAN": {"space_group": "Fm-3m (225)", "conventional_cell_to_which_the_indices_refer": {"a_ang": 5.313}, "atoms": [{"element": "Si", "neighbours_ang": "4 Co at 2.300, 6 Si at 2.656", "bader_charge_e": 0.61}, {"element": "Co", "neighbours_ang": "8 Si at 2.300", "bader_charge_e": -1.22}]}, "guest_in_the_crystal_r2SCAN": {"distance_from_the_cut's_middle_ang": 0.63, "neighbours_ang": "1 Co at 1.450, 2 Si at 1.983, 2 Si at 2.000", "bader_charge_e": -0.3, "expansion_along_the_normal_ang": 0.0, "starts_on_the_coarser_mesh": [{"start": "one of the search's", "ended": "as the one given"}, {"start": "one of the search's", "energy_eV": 0.0}, {"start": "one of the search's", "energy_eV": 0.12, "distance_from_the_cut's_middle_ang": 0.0, "neighbours_ang": "2 Si at 1.644, 2 Co at 1.730"}, {"start": "a shake of the best", "energy_eV": 0.0}], "structure": {"cell_ang": [[7.513, 0.0, 0.0], [3.757, 6.507, 0.0], [-3.757, -2.169, 12.267]], "atoms_ang": ["Si -0.014 -0.035 0.763", "Co 1.846 1.060 1.543", "Si -1.873 -1.112 2.288", "Si 1.857 1.067 3.853", "Co 3.742 2.148 4.624", "Si -0.014 -0.012 5.364", "Si 3.742 2.176 6.918", "Co 5.619 3.263 7.670", "Si 1.866 1.090 8.419", "Si 5.611 3.285 9.966", "Co 7.499 4.376 10.720", "Si 3.742 2.202 11.488", "Si 1.771 3.226 0.761", "Co 3.742 4.234 1.471", "Si -0.014 2.157 2.319", "Si 3.742 4.307 3.821", "Co 5.609 5.402 4.589", "Si 1.866 3.241 5.367", "Si 5.619 5.427 6.900", "Co 7.499 6.510 7.655", "Si 3.742 4.350 8.427", "Si 7.499 6.532 9.957", "Co 9.369 7.621 10.725", "Si 5.627 5.446 11.495", "Si 3.742 0.000 0.778", "Co 5.639 1.060 1.543", "Si 1.844 -1.112 2.288", "Si 5.628 1.067 3.853", "Co 7.499 2.161 4.610", "Si 3.742 -0.025 5.357", "Si 7.499 2.176 6.915", "Co 9.378 3.263 7.670", "Si 5.618 1.090 8.419", "Si 9.387 3.285 9.966", "Co 11.256 4.375 10.743", "Si 7.499 2.227 11.402", "Si 5.714 3.226 0.761", "Co 7.499 4.347 1.547", "Si 3.742 2.076 2.365", "Si 7.499 4.328 3.845", "Co 9.388 5.402 4.589", "Si 5.618 3.241 5.367", "Si 9.379 5.427 6.900", "Co 11.256 6.514 7.665", "Si 7.499 4.349 8.419", "Si 11.256 6.534 9.967", "Co 13.142 7.621 10.725", "Si 9.370 5.446 11.495", "H 11.256 3.061 0.619"]}}, "guest_on_a_face_r2SCAN": {"face": "upper", "height_over_the_host's_outermost_atom_ang": 0.86, "neighbours_ang": "1 Co at 1.591, 1 Si at 1.726, 2 Si at 2.794", "bader_charge_e": -0.43, "work_function_eV": {"upper_face": 5.03, "lower_face": 5.18}, "starts_on_the_coarser_mesh": [{"start": "one of the search's", "ended": "as the one given"}, {"start": "one of the search's", "energy_eV": 0.0}, {"start": "one of the search's", "energy_eV": 0.39, "face": "upper", "height_over_the_host's_outermost_atom_ang": 1.49, "neighbours_ang": "1 Si at 1.494"}, {"start": "a shake of the best", "energy_eV": 0.0}], "structure": {"cell_ang": [[7.513, 0.0, 0.0], [3.757, 6.507, 0.0], [0.0, 0.0, 23.2]], "atoms_ang": ["Si -0.001 0.001 6.386", "Co 1.878 1.084 7.033", "Si -1.879 -1.085 7.788", "Si 1.877 1.085 9.331", "Co 3.756 2.168 10.084", "Si 0.000 -0.001 10.851", "Si 3.756 2.168 12.385", "Co 5.635 3.253 13.151", "Si 1.883 1.081 13.940", "Si 5.631 3.255 15.417", "Co 7.523 4.324 16.207", "Si 3.808 2.182 16.854", "Si 1.877 3.252 6.386", "Co 3.755 4.338 7.031", "Si -0.002 2.169 7.787", "Si 3.755 4.338 9.328", "Co 5.635 5.422 10.084", "Si 1.878 3.253 10.851", "Si 5.635 5.422 12.385", "Co 7.513 6.506 13.151", "Si 3.754 4.338 13.911", "Si 7.504 6.512 15.456", "Co 9.408 7.589 16.207", "Si 5.649 5.370 16.854", "Si 3.755 0.000 6.386", "Co 5.634 1.084 7.032", "Si 1.877 -1.085 7.786", "Si 5.635 1.084 9.330", "Co 7.513 2.168 10.084", "Si 3.756 -0.001 10.851", "Si 7.513 2.168 12.385", "Co 9.391 3.253 13.151", "Si 5.634 1.080 13.909", "Si 9.397 3.246 15.442", "Co 11.271 4.337 16.213", "Si 7.477 2.189 16.874", "Si 5.634 3.253 6.381", "Co 7.512 4.338 7.032", "Si 3.756 2.169 7.786", "Si 7.513 4.337 9.330", "Co 9.391 5.422 10.084", "Si 5.635 3.253 10.851", "Si 9.391 5.422 12.385", "Co 11.270 6.506 13.151", "Si 7.516 4.340 13.909", "Si 11.278 6.505 15.442", "Co 13.153 7.588 16.312", "Si 9.393 5.421 16.835", "H 1.261 1.440 17.732"]}}, "clean_slab_r2SCAN": {"work_function_eV": 5.18, "largest_move_from_the_crystal's_sites_ang": 0.13}, "rigid_opening_with_guests_r2SCAN": {"columns": ["opening_ang", "energy_J_per_m2", "traction_GPa"], "rows": ["0 | 0.0 | 0.22", "0.25 | 0.395 | 25.9", "0.41 | 0.842 | 28.9", "0.45 | 0.957 | 28.9", "0.65 | 1.506 | 26.1", "0.9 | 2.081 | 20.2", "1.4 | 2.772 | 8.04", "2.2 | 3.078 | 1.95", "apart | 3.245 | –"]}, "rigid_opening_clean_r2SCAN": {"columns": ["opening_ang", "energy_J_per_m2", "traction_GPa"], "rows": ["0 | 0.0 | 0.26", "0.25 | 0.413 | 27.4", "0.45 | 1.008 | 30.7", "0.65 | 1.592 | 27.8", "0.9 | 2.206 | 21.7", "1.4 | 2.965 | 8.74", "2.2 | 3.303 | 2.13", "apart | 3.483 | –"]}, "run_times": ["r²SCAN relaxation of the crystal, in VASP (3 atoms): 308 s on 16 vCPUs (AMD EPYC).", "a search of cuts and their faces on the learned potential PET-MAD (12 atoms): 137 s on 16 vCPUs (AMD EPYC).", "r²SCAN relaxation of a slab, in VASP (12 atoms): 351 s on 16 vCPUs (AMD EPYC).", "r²SCAN trial of moments, in VASP (12 atoms): 298 s on 16 vCPUs (AMD EPYC).", "r²SCAN relaxation of a slab, from a shake, in VASP (12 atoms): 1,042 s on 16 vCPUs (AMD EPYC).", "a search of faces in a wider cell on the learned potential PET-MAD (48 atoms): 254 s on 16 vCPUs (Intel Xeon).", "r²SCAN relaxation of a slab, in VASP, 4 runs (48 to 49 atoms): 538 to 14,296 s each on 32 vCPUs (AMD EPYC, Intel Xeon).", "r²SCAN trial of moments, in VASP (48 atoms): 1,519 s on 32 vCPUs (AMD EPYC).", "r²SCAN relaxation of a slab, from a shake, in VASP, 2 runs (48 to 49 atoms): 2,928 to 3,499 s each on 32 vCPUs (AMD EPYC, Intel Xeon).", "a search of a guest's sites on the learned potential PET-MAD (48 atoms): 112 s on 16 vCPUs (AMD EPYC).", "r²SCAN single point of the closed cell, in VASP, 3 runs (48 to 49 atoms): 535 to 1,072 s each on 32 vCPUs (AMD EPYC, Intel Xeon).", "r²SCAN single point of a slab, in VASP, 4 runs (48 to 49 atoms): 1,134 to 5,263 s each on 32 vCPUs (AMD EPYC, Intel Xeon).", "r²SCAN single point of a partly opened cut, in VASP, 13 runs (48 to 49 atoms): 600 to 2,219 s each on 32 vCPUs (AMD EPYC, Intel Xeon).", "PBEsol relaxation of the crystal, in VASP (3 atoms): 21 s on 16 vCPUs (AMD EPYC).", "PBEsol single point of the closed cell, in VASP, 2 runs (48 to 49 atoms): 426 to 1,254 s each on 32 vCPUs (AMD EPYC).", "PBEsol single point of a slab, in VASP, 4 runs (48 to 49 atoms): 687 to 1,609 s each on 32 vCPUs (AMD EPYC, Intel Xeon).", "PBEsol single point of a partly opened cut, in VASP, 2 runs (48 to 49 atoms): 433 to 1,515 s each on 32 vCPUs (AMD EPYC).", "RPBE relaxation of the crystal, in VASP (3 atoms): 29 s on 16 vCPUs (AMD EPYC).", "RPBE single point of the closed cell, in VASP, 2 runs (48 to 49 atoms): 679 to 1,237 s each on 32 vCPUs (AMD EPYC, Intel Xeon).", "RPBE single point of a slab, in VASP, 4 runs (48 to 49 atoms): 578 to 3,356 s each on 32 vCPUs (AMD EPYC, Intel Xeon).", "RPBE single point of a partly opened cut, in VASP, 2 runs (48 to 49 atoms): 501 to 1,272 s each on 32 vCPUs (AMD EPYC, Intel Xeon).", "r²SCAN+rVV10 single point of the closed cell, in VASP, 2 runs (48 to 49 atoms): 1,139 to 1,731 s each on 32 vCPUs (AMD EPYC).", "r²SCAN+rVV10 single point of a slab, in VASP, 4 runs (48 to 49 atoms): 1,374 to 2,847 s each on 32 vCPUs (AMD EPYC, Intel Xeon).", "r²SCAN+rVV10 single point of a partly opened cut, in VASP, 2 runs (48 to 49 atoms): 1,111 to 2,138 s each on 32 vCPUs (AMD EPYC, Intel Xeon).", "a search of a guest's sites under the faces on the learned potential PET-MAD, 2 runs (48 atoms): 17 to 76 s each on 16 vCPUs (Intel Xeon).", "a search of a guest's sites in the crystal on the learned potential PET-MAD (48 atoms): 245 s on 16 vCPUs (AMD EPYC).", "r²SCAN relaxation of the crystal with its guest, in VASP, 4 runs (49 atoms): 2,987 to 4,830 s each on 32 vCPUs (Intel Xeon).", "r²SCAN relaxation of the crystal with its guest, from a shake, in VASP (49 atoms): 7,125 s on 32 vCPUs (Intel Xeon)."]}